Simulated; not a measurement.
{"material": "amorphous Ge₂₉Sb₉S₆₂", "family": "chalcogenide glasses", "design": {"Ge": 29, "As": 0, "Sb": 9, "Si": 0, "Ga": 0, "chalcogens": {"S": 100}}, "nominal_atomic_percent": {"Ge": 29, "Sb": 9, "S": 62.0}, "method": "One small cell of this glass, which a learned potential quenched from the melt. r²SCAN-D3 in the DFT code relaxed the atoms without spin, in a cell whose volume the potential had set, and HSE06 was run on the result. A gap lies between a cell's highest filled and lowest empty levels at Γ. The gap without tail states leaves about four orbitals per hundred atoms out of each band. The formation energy is from the elements' crystals, with no correction. The quench is many orders of magnitude faster than any real melt's, and the glass has no hydrogen or pores, so a deposited film may be denser or lighter. This composition may crystallise or unmix when it is really melted. In tests r²SCAN-D3 lowered the potential's resting cells by 20 to 75 meV/atom, so the potential's structures are approximate.", "check_against_measurements": "None of these values has been checked against measurements.", "atoms_in_the_cell": {"Ge": 23, "S": 49, "Sb": 6}, "shows_crystalline_order": false, "formation_energy_ev_per_atom": -0.286, "r2scan_gap_ev": 1.27, "r2scan_gap_without_tail_states_ev": 2.502, "hse06_gap_ev": 1.627, "hse06_gap_without_tail_states_ev": 3.106, "relaxation": {"converged": true, "steps": 12, "energy_change_ev": -2.012, "largest_force_left_ev_per_angstrom": 0.062}, "structure_from_the_learned_potential": {"cubic_cell_side_angstrom": 12.96, "positions_angstrom": {"Ge": [[2.491, 9.842, 11.367], [9.372, 4.813, 3.955], [8.289, 12.03, 2.429], [6.136, 7.604, 10.059], [2.697, 6.185, 9.428], [8.206, 1.839, 9.474], [3.798, 2.077, 2.03], [9.328, 8.122, 2.615], [8.326, 1.415, 4.808], [7.178, 9.652, 12.799], [2.836, 0.076, 9.942], [12.754, 5.753, 3.333], [2.274, 5.001, 6.743], [2.257, 8.34, 2.991], [0.471, 11.551, 3.292], [7.566, 5.203, 8.982], [9.315, 12.038, 8.829], [2.581, 3.379, 4.332], [5.07, 7.473, 1.704], [10.6, 12.262, 3.262], [1.517, 12.03, 6.645], [12.732, 11.372, 9.558], [7.366, 11.287, 5.989]], "S": [[10.98, 5.878, 5.133], [8.257, 3.611, 5.511], [11.681, 10.485, 4.178], [11.321, 6.863, 1.699], [2.024, 10.431, 2.149], [7.968, 6.197, 2.982], [10.642, 11.039, 10.348], [7.336, 10.528, 3.834], [8.695, 8.139, 0.354], [6.96, 5.782, 11.078], [3.799, 0.106, 1.018], [3.32, 5.426, 4.826], [2.212, 9.981, 6.246], [4.284, 8.361, 4.061], [6.909, 0.498, 6.257], [9.988, 1.174, 8.282], [7.457, 1.137, 2.779], [2.777, 7.069, 1.274], [0.787, 12.883, 10.877], [9.224, 10.669, 7.058], [1.817, 3.112, 2.261], [7.145, 9.53, 10.539], [3.801, 4.594, 8.318], [7.977, 11.728, 0.217], [12.504, 3.27, 9.421], [4.332, 2.01, 4.205], [9.748, 5.484, 8.583], [1.394, 0.102, 4.651], [0.58, 7.74, 4.273], [1.144, 3.207, 6.049], [12.257, 12.821, 1.856], [12.432, 12.12, 7.477], [10.283, 3.417, 2.501], [3.589, 1.981, 10.814], [3.893, 8.015, 10.091], [2.956, 0.391, 7.725], [4.114, 11.335, 10.505], [5.209, 3.207, 0.76], [5.156, 9.63, 0.755], [1.851, 5.409, 11.305], [5.627, 10.21, 6.822], [12.161, 3.941, 12.745], [1.183, 6.633, 7.795], [8.962, 2.866, 11.309], [10.438, 0.764, 4.979], [6.591, 6.939, 7.966], [6.74, 3.185, 8.477], [7.38, 12.73, 9.761], [1.061, 9.579, 9.51]], "Sb": [[12.443, 5.392, 10.661], [9.995, 5.001, 0.653], [5.339, 1.147, 12.324], [11.325, 2.024, 11.223], [4.16, 10.714, 4.9], [10.714, 3.943, 6.946]]}}, "structure_relaxed_by_dft": {"cubic_cell_side_angstrom": 12.96, "positions_angstrom": {"Ge": [[2.686, 9.691, 11.37], [9.365, 4.703, 3.988], [8.18, 12.067, 2.382], [6.191, 7.636, 10.045], [2.865, 6.287, 9.251], [8.481, 1.781, 9.558], [3.805, 1.98, 1.889], [9.542, 8.107, 2.712], [8.249, 1.5, 4.67], [7.233, 9.51, 12.894], [2.607, 0.1, 9.841], [12.642, 5.732, 3.531], [2.592, 5.128, 6.567], [2.094, 8.31, 3.147], [0.311, 11.554, 3.245], [7.668, 5.208, 9.272], [9.385, 11.991, 8.789], [2.701, 3.386, 4.182], [4.908, 7.244, 1.943], [10.505, 12.304, 3.133], [1.385, 12.102, 6.587], [12.68, 11.056, 9.539], [7.366, 11.341, 5.965]], "S": [[10.811, 5.917, 5.147], [8.004, 3.594, 5.34], [11.481, 10.472, 4.005], [11.452, 6.928, 1.717], [1.912, 10.397, 2.267], [8.137, 6.061, 2.715], [10.581, 10.839, 10.285], [7.306, 10.557, 3.819], [9.048, 8.376, 0.389], [6.693, 5.827, 11.236], [3.718, 12.955, 0.924], [3.71, 5.331, 4.664], [2.282, 10.126, 6.244], [4.142, 8.391, 4.173], [6.915, 0.534, 6.174], [10.218, 1.076, 8.345], [7.4, 1.164, 2.633], [2.584, 7.064, 1.434], [0.61, 12.685, 10.775], [9.145, 10.593, 7.058], [1.884, 3.134, 2.149], [7.193, 9.522, 10.619], [3.918, 4.597, 8.279], [7.694, 11.731, 0.253], [12.536, 3.146, 9.669], [4.313, 1.856, 4.073], [9.846, 5.732, 9.21], [1.036, 0.186, 4.654], [0.44, 7.772, 4.458], [1.249, 3.462, 5.886], [12.186, 12.839, 1.749], [12.354, 11.636, 7.419], [10.379, 3.459, 2.458], [3.222, 2.0, 10.773], [4.029, 8.204, 9.683], [2.585, 0.653, 7.674], [4.001, 11.449, 10.352], [5.197, 3.075, 0.57], [5.159, 9.156, 0.58], [1.996, 5.662, 11.157], [5.603, 10.32, 6.767], [12.2, 4.171, 12.79], [1.571, 6.857, 7.522], [9.06, 2.737, 11.478], [10.348, 0.818, 4.835], [6.792, 6.882, 8.042], [6.986, 3.162, 8.659], [7.505, 12.731, 9.754], [0.831, 9.212, 9.874]], "Sb": [[12.577, 5.49, 10.496], [9.91, 5.223, 0.784], [5.063, 1.026, 12.094], [11.449, 2.079, 11.716], [4.168, 10.815, 4.824], [11.215, 4.338, 7.748]]}}, "run_times": ["a learned potential's quench at 0.5 K/ps in LAMMPS, 4 melts to a run, 4 runs (400 atoms): 6,860 to 7,978 s each on 4 vCPUs (AMD EPYC).", "a learned potential's quench of 6 small cells in LAMMPS (81 atoms): 274 s on 4 vCPUs (AMD EPYC).", "r²SCAN-D3 relaxation, 6 runs (78 to 81 atoms): 73 to 185 s each on 16 vCPUs (AMD EPYC, Intel Xeon).", "r²SCAN-D3 single point, 6 runs (78 to 81 atoms): 6 to 14 s each on 16 vCPUs (AMD EPYC, Intel Xeon).", "HSE06 single point, 6 runs (78 to 81 atoms): 16 to 42 s each on 16 vCPUs (AMD EPYC, Intel Xeon)."]}